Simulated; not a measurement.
{"property": "local vibrational modes of a defect", "host": "β-Ga₂O₃", "formula": "Ga2O3", "defect": "an interstitial H paired with an interstitial O", "symbol": "H_i–O_i", "charge": "+1", "space_group_of_the_host": "C2/m", "series": ["Local modes of an interstitial H paired with another defect, in β-Ga₂O₃", "Local modes of H_i–O_i in β-Ga₂O₃, by charge", "Local modes of H_i–O_i(+1) across hosts"], "method": "Every value is calculated by DFT, and not measured, in the plane-wave PAW program VASP 6.6.1, and is in the meta-GGA r²SCAN unless it's under another method's name. The cell has 170 sites, on the lattice of r²SCAN in our DFT code, with one mean-value k-point, a cutoff of 500 eV and the PAW files Ga_d_GW, H_GW and O_GW_new. Its charge has a uniform background, and its forces no correction for that. Each run began with a rough one in PBEsol, from neutral atoms, whose mismatch in charge can set off a BRMIX warning there. The form and spin that it starts from were the lowest at this charge in HSE06, in a search of many sites, shapes and spins in our DFT code, on an earlier build, in which this charge is stable for some Fermi levels. That leaves out states whose carrier spreads into the host's bands. Such a search misses a lower form in about 4% of cases. r²SCAN relaxed that start, and moved each light atom (H#1 and O#2) by ±0.02 Å along three axes. The other force constants began as the perfect supercell's in r²SCAN, with guessed springs for new bonds. Those that a local mode needs were then calculated, by further moves along it, until at least 95% of it lay along calculated moves. That analysis is by our own code. To compare methods, r²SCAN, the screened hybrid HSE06 and the GGAs PBEsol and RPBE were each set to relax the defect in a cell of 80 sites with one k-point, and to move it there along the highest of those modes, up to three (only the highest of a degenerate set), allowing for a small change in their shape. All keep that one lattice. Each method's own would change its values. A stretch's anharmonic levels solve Schrödinger's equation on r²SCAN's curve along that mode alone. That leaves out its coupling to bends, rotation and the neighbours' own motion, which matters most for H between two atoms or in a strong hydrogen bond. There is no dispersion term, spin–orbit coupling, temperature or zero-point expansion of the lattice.", "lab_check": "For modes of H, r²SCAN passed a check against 43 measured lines, mostly stretches, in Si, Ge, III–V and II–VI compounds and oxides. Taking the anharmonic fundamental where one is given, it was 3.3% off on average and 12% at worst, and its changes between defects in one host were 15% off, with the right sign in all 61 that were over 3%. Ten of those stretches have only a harmonic value, which was 5% too high on average. With the same anharmonic shifts, HSE06 was about 4% off (mostly too high), PBEsol 6% (mostly too low) and RPBE 3%. For modes of heavier atoms, r²SCAN passed a check against 45 measured lines in semiconductors, with none in an oxide. It found no mode for one. Its harmonic values of the rest were 2.0% off on average and 9% at worst, and its changes between defects in one host were 8% off, with the right sign in 269 of the 270 that were over 3%. HSE06 was about 2% off, and PBEsol and RPBE 3 to 4% too low. Over both H and heavier atoms, 45 isotope shifts were 4.6% off. Most of the measured lines were read in abstracts, reviews and tables, and no mode in a gap of the host's bands was among them.", "known_error": "Most defects' modes in such crystals differ by under 3% between this cell and a smaller one. But among those for which the smaller was given up, as here, they differed by up to 15%, and no cell larger than this one was tried. Harder PAW files at 950 eV changed 115 defects' modes by 0.5% on average and 7% at most. Moving every atom changed three defects' by at most 0.2%. A mode near a band's edge can count as local in one cell and not in another, and one can be missed if it's weakly localised, above all in a gap, or if it lies mostly on a displaced neighbour. Under 1,000 cm⁻¹ HSE06's values, which come from its forces, are now and then rough. ", "definitions": "A local mode here lies outside the perfect crystal's phonon bands (over 1% above their top, or in a gap and 2.5% clear of them), and has at least 30% of its kinetic energy on the light atoms and their neighbours. The defect's other atoms may have modes of their own, which are given apart, and only where they were calculated and lie over 2% above the bands. The point group is that of the atoms within about 3 Å of the defect, to 0.05 Å. Modes that it makes degenerate are given as one, at their mean, since the cell's shape and its k-points can split them, and can lower the point group too. Wavenumbers are harmonic unless they're called anharmonic, and are for each element's commonest isotope. Whether a mode shows in infrared absorption or Raman scattering isn't calculated. A light atom's force constants and own wavenumbers are with every other atom held, along its three principal axes, and aren't lines of a spectrum. Its quartiles are those of the wavenumbers among which its kinetic energy along that axis is shared once all atoms move. Inside the host's bands these are rough, since they rest mostly on the perfect crystal's force constants, and are no sharp lines. A small v is a vacancy.", "notes": ["A smaller cell, of 80 sites, was tried first and given up. A light atom's bond came out 0.8% off the search's."], "structure_in_r²SCAN": {"shape": "One H lies between the sites, with 1 O at 1.01 Å. One O lies 0.87 Å from a 3-fold site of O, with 1 O at 1.43 Å, 1 H at 1.49 Å and 1 Ga at 1.92 Å. Those two atoms are 1.49 Å apart. Of the host's other atoms, these have drawn apart: Ga–O from 1.94 to 2.74 Å.", "point_group": "C1", "atoms_Å": {"H#1": "0.000 0.000 0.000", "O#2": "-0.930 -0.656 0.965", "O#3": "0.959 0.262 -0.188", "O#4": "-1.692 -1.819 0.633", "Ga#5": "-1.889 0.382 2.257"}, "largest_force_left_eV/Å": 0.007}, "electrons_in_r²SCAN": {"net_spin_μB": 0, "least_gap_within_one_spin_at_the_k_point_eV": 3.32, "energies_of_other_net_spins_above_it_unrelaxed_with_80_sites_and_one_k_point_eV": {"2 μB": 3.91}}, "top_of_the_host's_phonon_bands_in_r²SCAN": "809 cm⁻¹, from the force constants of a perfect cell of 170 sites. Those lack the long-range field of the longest longitudinal optical waves, which may lie higher, or in a gap. Without that field a gap among the optical bands can also close, and a mode in it then isn't listed.", "local_modes": [{"r²SCAN_wavenumber_cm⁻¹": 2848, "degeneracy": 1, "lies": "252% above the host's phonon bands", "motion": "It mainly stretches O#3–H#1.", "shares_of_its_kinetic_energy": {"H#1": 0.94, "O#3": 0.06}, "moves_for_a_longest_of_1": {"H#1": "-0.98 -0.18 0.07", "O#3": "0.06 0.02 -0.01"}, "changes_of_bonds_with_those_moves": {"H#1–O#3": 1.05, "H#1–O#2": -0.73}, "isotopes_in_r²SCAN": [{"change": "D in place of H at H#1", "wavenumber_cm⁻¹": 2078, "shift_cm⁻¹": -770.3, "ratio_of_H's_to_D's": 1.371}, {"change": "¹⁸O in place of ¹⁶O at O#3", "wavenumber_cm⁻¹": 2838, "shift_cm⁻¹": -9.7}], "anharmonic_in_r²SCAN": {"fundamental_cm⁻¹": "not given, as the stretch pulls on the neighbours too hard for one coordinate to describe it, which makes its harmonic value rough too", "change_in_O#3–H#1_in_Å_and_energy_in_eV": ["-0.281 2.774", "-0.141 0.435", "0.000 0.000", "0.141 0.189", "0.281 0.508", "0.422 0.784", "0.563 0.989", "0.704 1.158"]}, "by_method_with_80_sites_and_one_k_point_cm⁻¹": {"r²SCAN": 2827, "HSE06": 2939, "PBEsol": 2470, "RPBE": 2630}, "methods'_range_as_%_of_their_mean": 17.3}, {"r²SCAN_wavenumber_cm⁻¹": 1281, "degeneracy": 1, "lies": "58% above the host's phonon bands", "motion": "H#1 moves across its bond to O#3: a bend, or wag.", "shares_of_its_kinetic_energy": {"H#1": 0.96}, "moves_for_a_longest_of_1": {"H#1": "-0.01 -0.36 -0.93"}, "changes_of_bonds_with_those_moves": {"H#1–O#2": 0.45}, "isotopes_in_r²SCAN": [{"change": "D in place of H at H#1", "wavenumber_cm⁻¹": 927, "shift_cm⁻¹": -354.7, "ratio_of_H's_to_D's": 1.383}], "by_method_with_80_sites_and_one_k_point_cm⁻¹": {"r²SCAN": 1283, "HSE06": 1292, "PBEsol": 1300, "RPBE": 1295}, "methods'_range_as_%_of_their_mean": 1.3}, {"r²SCAN_wavenumber_cm⁻¹": 1046, "degeneracy": 1, "lies": "29% above the host's phonon bands", "motion": "It mainly stretches O#4–O#2.", "shares_of_its_kinetic_energy": {"O#2": 0.52, "O#4": 0.45, "H#1": 0.03}, "moves_for_a_longest_of_1": {"H#1": "0.14 -0.79 0.39", "O#2": "0.48 0.83 0.28", "O#3": "-0.04 0.03 0.01", "O#4": "-0.50 -0.75 -0.21"}, "changes_of_bonds_with_those_moves": {"H#1–O#3": 0.11, "O#2–O#4": 1.92, "H#1–O#2": -0.99, "O#2–Ga#5": -0.42}, "isotopes_in_r²SCAN": [{"change": "D in place of H at H#1", "wavenumber_cm⁻¹": 1044, "shift_cm⁻¹": -2.1, "ratio_of_H's_to_D's": 1.002}, {"change": "¹⁸O in place of ¹⁶O at O#2", "wavenumber_cm⁻¹": 1016, "shift_cm⁻¹": -30.3}, {"change": "¹⁸O in place of ¹⁶O at O#4", "wavenumber_cm⁻¹": 1021, "shift_cm⁻¹": -25.8}], "by_method_with_80_sites_and_one_k_point_cm⁻¹": {"r²SCAN": 1048, "HSE06": 1130, "PBEsol": 1029, "RPBE": 1016}, "methods'_range_as_%_of_their_mean": 10.7}, {"r²SCAN_wavenumber_cm⁻¹": 956, "degeneracy": 1, "lies": "18% above the host's phonon bands", "motion": "H#1 moves across its bond to O#3: a bend, or wag.", "shares_of_its_kinetic_energy": {"H#1": 0.83, "O#3": 0.1, "O#2": 0.02}, "moves_for_a_longest_of_1": {"H#1": "-0.24 0.91 -0.33", "O#3": "-0.02 -0.07 0.05"}, "changes_of_bonds_with_those_moves": {"H#1–O#3": -0.12, "H#1–O#2": 0.44}, "isotopes_in_r²SCAN": [{"change": "D in place of H at H#1", "no_value": "It then mixes with other modes, or no longer counts as local."}, {"change": "¹⁸O in place of ¹⁶O at O#3", "wavenumber_cm⁻¹": 951, "shift_cm⁻¹": -5.1}]}], "light_atoms_in_r²SCAN": [{"atom": "H#1", "neighbours_Å": {"O#3": 1.012}, "nearest_N_O_or_F_that_it_faces": "O#2, at 1.49 Å from it and 2.40 Å from O#3, with an angle of 146° at the H", "principal_axes": [{"axis": "-0.98 -0.18 0.06", "force_constant_eV/Å²": 28.2, "own_wavenumber_cm⁻¹": 2761, "quartiles_cm⁻¹": [2850, 2850, 2850]}, {"axis": "-0.01 0.37 0.93", "force_constant_eV/Å²": 5.89, "own_wavenumber_cm⁻¹": 1260, "quartiles_cm⁻¹": [1280, 1280, 1280]}, {"axis": "-0.19 0.91 -0.37", "force_constant_eV/Å²": 3.06, "own_wavenumber_cm⁻¹": 908, "quartiles_cm⁻¹": [960, 960, 960]}], "harmonic_zero_point_energy_saved_by_D_meV": 87}, {"atom": "O#2", "neighbours_Å": {"O#4": 1.43, "H#1": 1.492, "Ga#5": 1.915}, "principal_axes": [{"axis": "-0.47 -0.83 -0.30", "force_constant_eV/Å²": 38.0, "own_wavenumber_cm⁻¹": 804, "quartiles_cm⁻¹": [340, 1050, 1050]}, {"axis": "0.68 -0.12 -0.72", "force_constant_eV/Å²": 16.3, "own_wavenumber_cm⁻¹": 526, "quartiles_cm⁻¹": [450, 540, 570]}, {"axis": "-0.57 0.54 -0.63", "force_constant_eV/Å²": 2.72, "own_wavenumber_cm⁻¹": 215, "quartiles_cm⁻¹": [150, 180, 210]}]}], "bonds_by_method_with_80_sites_and_one_k_point_Å": {"H#1–O#3": {"r²SCAN": 1.013, "HSE06": 1.006, "PBEsol": 1.047, "RPBE": 1.028}, "H#1···O#2": {"r²SCAN": 1.491, "HSE06": 1.497, "PBEsol": 1.434, "RPBE": 1.454}, "O#2–O#4": {"r²SCAN": 1.43, "HSE06": 1.405, "PBEsol": 1.425, "RPBE": 1.436}}, "host_crystal": {"primitive_cell_Å": ["0.0000 3.0398 0.0000", "-1.3888 0.0000 5.6410", "6.1283 -1.5199 0.0022"], "supercell_matrices": {"170 sites": [[-2, -2, -1], [-4, 1, 0], [1, -1, -2]], "80 sites": [[-1, 1, -1], [2, 0, -1], [-3, -1, -1]]}}, "run_times": ["r²SCAN relaxation, force constants and local modes, in VASP, in the small cell (82 atoms): 6,090 s on 16 vCPUs (AMD EPYC).", "r²SCAN relaxation, force constants and local modes, in VASP, in the main cell (172 atoms): 8,980 s on 32 vCPUs (AMD EPYC).", "r²SCAN relaxation and displacements, in VASP, in the small cell (82 atoms): 2,017 s on 16 vCPUs (AMD EPYC).", "HSE06 relaxation and displacements, in VASP, in the small cell (82 atoms): 2,309 s on 32 vCPUs (Intel Xeon).", "PBEsol relaxation and displacements, in VASP, in the small cell (82 atoms): 933 s on 16 vCPUs (AMD EPYC).", "RPBE relaxation and displacements, in VASP, in the small cell (82 atoms): 948 s on 16 vCPUs (AMD EPYC).", "r²SCAN single point at another spin, in VASP, in the small cell (82 atoms): 684 s on 16 vCPUs (AMD EPYC)."]}